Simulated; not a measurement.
{"material": "P-31m Ta₂N(0001) on P4/nmm CaHCl(001)", "family": "metals on semiconductors and insulators", "design": {"substrate": "CaHCl", "film": "Ta2N", "fit": 1}, "method": "One abrupt interface between two stoichiometric slabs in vacuum, at 0 K, with the film strained to the substrate. Indices are on the axes of each space group's standard setting. Each crystal was relaxed beforehand in r²SCAN+rVV10 in VASP. The learned potential PET-MAD ranked its faces and endings, and with D3 chose the arrangement, and but for magnetic metals and some other magnets set the film's thinning and inner displacements and each slab's far face, which DFT holds as they are. r²SCAN+rVV10 in our DFT code (PAW, 480 eV, dipole correction) relaxed up to 6 Å on each side of the interface, and the same atoms of each slab alone, for up to three pairs of endings. The values are those of the pair with the highest work of separation less the cost of its two cuts, which is the potential's less what the bare slabs gain in DFT. Band edges are those of the unstrained bulk crystals in HSE06, plus any spin–orbit shift from r²SCAN in VASP, lined up by the atoms' potentials in each slab's middle, and followed to the interface along any field there.", "check_against_measurements": {"summary": "The barriers were compared with published measurements on 249 pairs, whatever face was measured and with a pair's two barriers related by its measured gap, and were 0.45 eV off for electrons and 0.53 for holes (root mean square), with the largest misses on wide gaps. Their differences between two substrates under one metal beat predicting none, though for electrons only narrowly without the gaps of over 5 eV, but those between two metals on one substrate didn't: they were 0.44 eV off against 0.38, though 70% of those measured at 0.2 eV or more had the right sign. The works were compared with those of 62 pairs, mostly from liquid drops on ceramics or glass and then raised by 28% (the median by which the solid metals' calculated surface energies exceed their liquids' measured surface tensions), and were 0.76 J/m² too high on average, most of all on nitrides, SiC and diamond, and their differences were worse than predicting none (1.04 against 0.54 J/m²). The dipole is unchecked. Where two metals' barriers were calculated to differ by 0.65 eV or more, the measured difference was typically a third of that, so a ranking of metals is the calculation's, and may not hold in real contacts. The 25 electron barriers that were calculated at 0.6 eV or less, with 1.5 eV or more for holes, were 0.5 eV too low on average. About a fifth of the library was added after this comparison: most of its magnets, ordered alloys and semimetals, every crystal of over 24 atoms, and those with Pr, Nd or a noble gas. Eleven electron barriers with those metals, seven of them Cr's, were then 0.77 eV off, or 0.43 without Cr on BN, which was 2.2 eV too low. Three more were stopped unfinished.", "properties": {"electron barrier": {"bar": "missed, with an error in a change of substrate of 0.63 eV, against a bar of 0.40 and 1.31 for predicting no change", "least_change_taken_as_resolved": "0.65 eV"}, "hole barrier": {"bar": "missed, with an error in a change of substrate of 0.80 eV, against a bar of 0.40 and 1.71 for predicting no change", "least_change_taken_as_resolved": "0.8 eV"}}, "failed": {"a barrier's change between two metals on one substrate": "an error of 0.44 eV, against a bar of 0.40 and 0.38 for predicting no change", "work of separation": "an error in a change of 1.04 J/m², against a bar of 0.45 and 0.54 for predicting no change"}}, "known_limit": "Against measurements of liquid metals on crystals with a gap, this method's works of separation did worse than predicting no change. They are those of ideal, clean faces, and can be many times the measured ones, above all on diamond, SiC and nitrides.", "warnings": ["Nothing tests how far the two crystals would react in time, or whether this interface could be grown. Other faces, endings or oxygen contents can give very different values."], "substrate": {"formula": "CaHCl", "space_group": "P4/nmm", "lattice_lengths_A": [3.808, 3.808, 6.808], "face": "(001)", "cells_in_the_ending": 1, "outer_planes_before_relaxing": "Cl, Ca at 1.1 Å, H₂ at 2.4 Å", "on_the_relaxed_bare_face": "each element's outermost atom lies at a depth of 0.0 Å for Cl, 1.1 Å for Ca and 2.5 Å for H", "hse06_gap_eV": 4.92, "r2scan_rvv10_gap_without_spin_orbit_coupling_eV": 4.17, "spin_orbit_coupling_included": false, "bare_ionisation_energy_eV": 7.12, "bare_electron_affinity_eV": 2.19}, "film": {"formula": "Ta2N", "space_group": "P-31m", "lattice_lengths_A": [5.279, 5.279, 4.923], "face": "(0001)", "cells_in_the_ending": 1, "outer_planes_before_relaxing": "Ta₃, N at 1.2 Å, Ta₃ at 2.4 Å", "on_the_relaxed_bare_face": "each element's outermost atom lies at a depth of 0.0 Å for Ta and 1.1 Å for N", "note": "The lattice lengths are the unstrained crystal's, and the bare levels the strained film's.", "bare_work_function_eV": 4.92}, "fit": "3 cells of Ta₂N(0001) on 5 of CaHCl(001), with [11-20] along [110], in 72.5 Å² and 171 atoms; the film is strained by +2.0% and −1.8% in the plane and +0.1% along its normal", "values": {"electron_barrier_eV": 1.54, "hole_barrier_eV": 3.38, "work_of_separation_J_per_m2": 0.64, "shortest_distance_across_A": 2.61, "interface_dipole_eV": 1.19}, "standard_errors": {}, "definitions": {"electron_barrier_eV": "The substrate's conduction edge less the Fermi level.", "hole_barrier_eV": "The Fermi level less the substrate's valence edge.", "work_of_separation_J_per_m2": "The energy to part the interface into two relaxed slabs, with the film still strained.", "shortest_distance_across_A": "The shortest distance between an atom of the substrate and one of the film.", "interface_dipole_eV": "How far joining raises the film's levels against the substrate's, from where a common vacuum level puts them."}, "search": ["the learned potential PET-MAD, with D3's dispersion, relaxed 30 placings of 3 pairs of endings, and has a work of separation of 0.79 J/m² for this one", "CaHCl ends, before relaxing and in one cell of its face, in Cl, Ca at 1.1 Å, H₂ at 2.4 Å", "Ta₂N ends, before relaxing and in one cell of its face, in Ta₃, N at 1.2 Å, Ta₃ at 2.4 Å"], "other_endings": ["in the same DFT with Ta₂N ending in N, Ta₃ at 1.2 Å, N at 2.5 Å (the cut goes through a plane of N₂, and leaves it partly filled, with N), which ranks 0.06 J/m² behind: electron barrier 1.63 eV, hole barrier 3.29 eV, dipole +1.02 eV and work of separation 0.36 J/m², with a bare work function of 4.84 eV for Ta₂N and N–Ca nearest across (its joined cell's furthest atom, of N, moved 0.62 Å)", "in the same DFT with Ta₂N ending in N₂, Ta₃ at 1.2 Å, N at 2.5 Å, which ranks 0.38 J/m² behind: electron barrier 2.27 eV, hole barrier 2.65 eV, dipole +0.42 eV and work of separation 0.27 J/m², with a bare work function of 4.88 eV for Ta₂N and N–Cl nearest across (its joined cell's furthest atom, of N, moved 0.36 Å)"], "bonding": "shortest distance across 2.61 Å (Ta–Cl, the film's atom first); contacts within 1.17 times their covalent radii and 0.7 Å of both atoms' shortest: Ta–Cl 8.3 per nm² at 2.61–3.10 Å, Ta–Ca 4.1 per nm² at 3.86–3.92 Å", "structure": {"cell_A": [[3.808, 3.808, 0.0], [-11.423, 7.615, 0.0], [0.0, 0.0, 48.0]], "symbols": "Cl Ca H H Ca Cl Cl Ca H H Ca Cl Cl Ca H H Ca Cl Cl Ca H H Ca Cl Cl Ca H H Ca Cl Cl Ca H H Ca Cl Cl Ca H H Ca Cl Cl Ca H H Ca Cl Cl Ca H H Ca Cl Cl Ca H H Ca Cl Cl Ca H H Ca Cl Cl Ca H H Ca Cl Cl Ca H H Ca Cl Cl Ca H H Ca Cl Cl Ca H H Ca Cl N N Ta Ta Ta N Ta Ta Ta N N Ta Ta Ta N Ta Ta Ta N N Ta Ta Ta N Ta Ta Ta N N Ta Ta Ta N Ta Ta Ta N N Ta Ta Ta N Ta Ta Ta N N Ta Ta Ta N Ta Ta Ta N N Ta Ta Ta N Ta Ta Ta N N Ta Ta Ta N Ta Ta Ta N N Ta Ta Ta N Ta Ta Ta", "substrate_atoms": 90, "positions_from_the_learned_potential_A": [[-5.71, 7.62, 6.97], [-7.61, 9.52, 8.11], [-7.62, 7.62, 9.42], [-5.71, 9.52, 9.42], [-5.71, 7.62, 10.74], [-7.62, 9.52, 11.79], [-5.71, 7.62, 13.84], [-7.62, 9.52, 14.9], [-7.62, 7.62, 16.22], [-5.71, 9.52, 16.22], [-5.71, 7.62, 17.54], [-7.62, 9.52, 18.6], [-5.71, 7.62, 20.65], [-7.61, 9.52, 21.67], [-7.62, 7.63, 23.05], [-5.74, 9.52, 23.05], [-5.71, 7.58, 24.38], [-7.61, 9.54, 25.5], [-1.9, 3.81, 6.97], [-3.81, 5.71, 8.11], [-3.81, 3.81, 9.42], [-1.91, 5.71, 9.42], [-1.91, 3.81, 10.74], [-3.81, 5.71, 11.79], [-1.9, 3.81, 13.84], [-3.81, 5.71, 14.9], [-3.81, 3.81, 16.22], [-1.9, 5.71, 16.22], [-1.9, 3.81, 17.54], [-3.81, 5.71, 18.6], [-1.9, 3.81, 20.65], [-3.81, 5.71, 21.68], [-3.81, 3.81, 23.04], [-1.91, 5.72, 23.04], [-1.87, 3.8, 24.33], [-3.86, 5.74, 25.33], [-5.71, 3.81, 6.97], [-7.61, 5.71, 8.11], [-3.81, 7.62, 9.42], [-5.71, 5.71, 9.42], [-5.71, 3.81, 10.74], [-7.62, 5.71, 11.79], [-1.9, 7.62, 13.84], [-7.62, 5.71, 14.9], [-3.81, 7.62, 16.22], [-5.71, 5.71, 16.22], [-1.9, 7.62, 17.54], [-7.62, 5.71, 18.6], [-1.9, 7.62, 20.65], [-7.62, 5.71, 21.69], [-3.82, 7.6, 23.0], [-5.71, 5.71, 23.0], [-5.73, 3.82, 24.34], [-7.61, 5.65, 25.19], [-9.52, 7.62, 6.97], [0.0, 1.91, 8.11], [-0.0, 0.0, 9.42], [1.9, 1.91, 9.42], [-9.52, 7.62, 10.74], [0.0, 1.9, 11.79], [-9.52, 7.62, 13.84], [0.0, 1.9, 14.9], [0.0, 0.0, 16.22], [1.9, 1.9, 16.22], [-9.52, 7.62, 17.54], [0.0, 1.9, 18.6], [-9.52, 7.62, 20.65], [0.0, 1.9, 21.68], [-7.6, 11.39, 23.02], [-9.49, 9.51, 23.02], [-9.53, 7.63, 24.34], [-0.02, 1.93, 25.12], [1.91, 3.81, 6.97], [0.0, 5.71, 8.11], [-0.0, 3.81, 9.42], [-1.91, 1.91, 9.42], [1.9, 3.81, 10.74], [0.0, 5.71, 11.79], [1.9, 3.81, 13.84], [0.0, 5.71, 14.9], [0.0, 3.81, 16.22], [-1.9, 1.9, 16.22], [1.9, 3.81, 17.54], [0.0, 5.71, 18.6], [1.9, 3.81, 20.65], [0.0, 5.72, 21.67], [0.0, 3.82, 22.97], [-1.91, 1.91, 22.97], [1.9, 3.81, 24.33], [0.08, 5.67, 25.26], [0.32, 0.44, 41.03], [-8.15, 8.9, 41.03], [-7.71, 7.23, 40.06], [1.57, 1.66, 40.11], [-6.93, 10.16, 40.1], [1.14, 3.38, 38.86], [-6.48, 8.45, 37.68], [-9.45, 7.6, 37.66], [2.83, 2.95, 37.66], [0.27, 0.42, 36.43], [-8.17, 8.86, 36.43], [-7.77, 7.17, 35.17], [1.55, 1.67, 35.18], [-6.92, 10.14, 35.18], [1.12, 3.36, 33.96], [-6.5, 8.45, 32.76], [-9.46, 7.6, 32.73], [2.81, 2.96, 32.72], [0.27, 0.43, 31.46], [-8.2, 8.84, 31.48], [-7.74, 7.14, 30.26], [1.57, 1.72, 30.2], [-6.89, 10.11, 30.31], [1.15, 3.41, 28.95], [-6.56, 8.36, 27.9], [-9.59, 7.63, 28.06], [2.85, 2.92, 27.74], [-6.03, 6.78, 41.03], [-3.07, 7.64, 41.03], [-2.63, 5.96, 40.06], [-4.78, 8.0, 40.11], [-5.66, 5.08, 40.1], [-5.21, 9.72, 38.86], [-1.41, 7.18, 37.68], [-4.37, 6.34, 37.66], [-7.33, 5.48, 37.66], [-6.07, 6.76, 36.43], [-3.09, 7.59, 36.43], [-2.69, 5.9, 35.17], [-4.8, 8.01, 35.18], [-5.65, 5.06, 35.18], [-5.22, 9.71, 33.96], [-1.42, 7.15, 32.78], [-4.39, 6.32, 32.77], [-7.34, 5.48, 32.77], [-6.07, 6.77, 31.53], [-3.11, 7.57, 31.54], [-2.75, 5.87, 30.28], [-4.77, 8.01, 30.26], [-5.65, 5.03, 30.34], [-5.2, 9.66, 29.06], [-1.62, 7.08, 28.08], [-4.5, 6.28, 27.79], [-7.41, 5.5, 27.66], [-0.95, 5.51, 41.03], [-1.8, 2.56, 41.03], [2.45, 4.69, 40.06], [-3.51, 2.93, 40.11], [-0.59, 3.81, 40.1], [-3.94, 4.65, 38.86], [-0.14, 2.1, 37.68], [0.71, 5.07, 37.66], [-2.25, 4.22, 37.66], [-1.0, 5.49, 36.43], [-1.82, 2.52, 36.43], [2.39, 4.63, 35.17], [-3.53, 2.93, 35.18], [-0.57, 3.79, 35.18], [-3.95, 4.63, 33.96], [-0.13, 2.1, 32.74], [0.72, 5.05, 32.73], [-2.26, 4.19, 32.75], [-1.03, 5.45, 31.52], [-1.81, 2.51, 31.48], [2.44, 4.71, 30.13], [-3.56, 2.93, 30.34], [-0.54, 3.81, 30.19], [-4.03, 4.6, 29.06], [-0.07, 2.12, 27.62], [0.61, 5.06, 27.64], [-2.26, 3.96, 28.05]], "relaxed_positions_A": [[-5.71, 7.62, 6.97], [-7.61, 9.52, 8.11], [-7.62, 7.62, 9.42], [-5.71, 9.52, 9.42], [-5.71, 7.62, 10.74], [-7.62, 9.52, 11.79], [-5.71, 7.62, 13.84], [-7.62, 9.52, 14.9], [-7.62, 7.62, 16.22], [-5.71, 9.52, 16.22], [-5.71, 7.62, 17.54], [-7.62, 9.52, 18.6], [-5.71, 7.62, 20.65], [-7.61, 9.52, 21.69], [-7.62, 7.64, 23.05], [-5.73, 9.52, 23.04], [-5.72, 7.59, 24.37], [-7.61, 9.6, 25.46], [-1.9, 3.81, 6.97], [-3.81, 5.71, 8.11], [-3.81, 3.81, 9.42], [-1.91, 5.71, 9.42], [-1.91, 3.81, 10.74], [-3.81, 5.71, 11.79], [-1.9, 3.81, 13.84], [-3.81, 5.71, 14.9], [-3.81, 3.81, 16.22], [-1.9, 5.71, 16.22], [-1.9, 3.81, 17.54], [-3.81, 5.71, 18.6], [-1.9, 3.81, 20.65], [-3.82, 5.71, 21.71], [-3.82, 3.8, 23.03], [-1.91, 5.71, 23.04], [-1.88, 3.8, 24.31], [-3.87, 5.71, 25.34], [-5.71, 3.81, 6.97], [-7.61, 5.71, 8.11], [-3.81, 7.62, 9.42], [-5.71, 5.71, 9.42], [-5.71, 3.81, 10.74], [-7.62, 5.71, 11.79], [-1.9, 7.62, 13.84], [-7.62, 5.71, 14.9], [-3.81, 7.62, 16.22], [-5.71, 5.71, 16.22], [-1.9, 7.62, 17.54], [-7.62, 5.71, 18.6], [-1.9, 7.62, 20.65], [-7.62, 5.71, 21.71], [-3.82, 7.6, 23.01], [-5.73, 5.7, 23.01], [-5.74, 3.81, 24.34], [-7.63, 5.66, 25.28], [-9.52, 7.62, 6.97], [0.0, 1.91, 8.11], [-0.0, 0.0, 9.42], [1.9, 1.91, 9.42], [-9.52, 7.62, 10.74], [0.0, 1.9, 11.79], [-9.52, 7.62, 13.84], [0.0, 1.9, 14.9], [0.0, 0.0, 16.22], [1.9, 1.9, 16.22], [-9.52, 7.62, 17.54], [0.0, 1.9, 18.6], [-9.52, 7.62, 20.65], [0.0, 1.91, 21.68], [-7.6, 11.42, 23.0], [-9.49, 9.52, 23.01], [-9.52, 7.64, 24.32], [-0.0, 1.93, 25.21], [1.91, 3.81, 6.97], [0.0, 5.71, 8.11], [-0.0, 3.81, 9.42], [-1.91, 1.91, 9.42], [1.9, 3.81, 10.74], [0.0, 5.71, 11.79], [1.9, 3.81, 13.84], [0.0, 5.71, 14.9], [0.0, 3.81, 16.22], [-1.9, 1.9, 16.22], [1.9, 3.81, 17.54], [0.0, 5.71, 18.6], [1.9, 3.81, 20.65], [-0.0, 5.72, 21.69], [0.0, 3.82, 22.98], [-1.9, 1.91, 22.97], [1.91, 3.82, 24.3], [0.06, 5.68, 25.31], [0.35, 0.44, 41.16], [-8.11, 8.91, 41.16], [-7.68, 7.23, 40.18], [1.6, 1.66, 40.23], [-6.9, 10.16, 40.22], [1.17, 3.38, 38.98], [-6.45, 8.45, 37.81], [-9.42, 7.61, 37.78], [2.86, 2.95, 37.79], [0.3, 0.42, 36.55], [-8.14, 8.87, 36.55], [-7.74, 7.17, 35.29], [1.58, 1.67, 35.3], [-6.89, 10.14, 35.3], [1.15, 3.37, 34.09], [-6.49, 8.42, 32.9], [-9.45, 7.59, 32.85], [2.83, 2.93, 32.86], [0.27, 0.42, 31.59], [-8.18, 8.84, 31.62], [-7.76, 7.12, 30.4], [1.57, 1.7, 30.35], [-6.89, 10.1, 30.42], [1.15, 3.38, 29.08], [-6.59, 8.29, 28.07], [-9.58, 7.63, 28.18], [2.86, 2.85, 27.88], [-6.0, 6.79, 41.16], [-3.04, 7.64, 41.16], [-2.6, 5.96, 40.18], [-4.74, 8.01, 40.23], [-5.63, 5.09, 40.22], [-5.18, 9.73, 38.98], [-1.37, 7.18, 37.81], [-4.34, 6.34, 37.78], [-7.29, 5.49, 37.79], [-6.04, 6.77, 36.55], [-3.06, 7.6, 36.55], [-2.66, 5.9, 35.29], [-4.77, 8.02, 35.3], [-5.62, 5.06, 35.3], [-5.19, 9.71, 34.09], [-1.41, 7.15, 32.9], [-4.37, 6.31, 32.88], [-7.34, 5.47, 32.87], [-6.07, 6.74, 31.64], [-3.09, 7.57, 31.65], [-2.72, 5.85, 30.44], [-4.78, 8.0, 30.39], [-5.65, 5.04, 30.41], [-5.21, 9.65, 29.17], [-1.54, 7.0, 28.19], [-4.42, 6.29, 27.93], [-7.35, 5.46, 27.88], [-0.92, 5.52, 41.16], [-1.77, 2.56, 41.16], [2.48, 4.69, 40.18], [-3.48, 2.93, 40.23], [-0.55, 3.82, 40.22], [-3.91, 4.65, 38.98], [-0.1, 2.11, 37.81], [0.74, 5.07, 37.78], [-2.22, 4.22, 37.79], [-0.97, 5.5, 36.55], [-1.79, 2.52, 36.55], [2.42, 4.63, 35.29], [-3.5, 2.94, 35.3], [-0.54, 3.8, 35.3], [-3.92, 4.64, 34.09], [-0.14, 2.08, 32.88], [0.72, 5.03, 32.85], [-2.24, 4.18, 32.87], [-1.0, 5.45, 31.64], [-1.79, 2.49, 31.59], [2.45, 4.66, 30.26], [-3.54, 2.93, 30.44], [-0.53, 3.8, 30.33], [-3.99, 4.6, 29.19], [-0.11, 2.1, 27.81], [0.65, 5.07, 27.81], [-2.23, 4.05, 28.15]], "largest_force_eV_per_A": 0.065}, "run_times": ["structure search with the learned potential PET-MAD and D3 (171 atoms): 274 s on 16 vCPUs (AMD EPYC).", "r²SCAN+rVV10 potentials and edges of a bulk crystal in our DFT code (6 atoms): 4 s on 16 vCPUs (AMD EPYC).", "HSE06 band edges of a bulk crystal in our DFT code (6 atoms): 6 s on 16 vCPUs (AMD EPYC).", "r²SCAN+rVV10 relaxation of a slab in our DFT code, 7 runs (81 to 171 atoms): 67 to 1,140 s each on 16 vCPUs (AMD EPYC, Intel Xeon).", "r²SCAN+rVV10 single point of a slab in our DFT code, 3 runs (171 atoms): 214 to 395 s each on 60 vCPUs (AMD EPYC, Intel Xeon).", "r²SCAN+rVV10 single point of a slab in our DFT code, 4 runs (81 to 90 atoms): 128 to 191 s each on 16 vCPUs (Intel Xeon)."]}